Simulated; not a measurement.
{"property": "nucleation of a metal on a surface: a small cluster, flat against heaped", "metal": "Re", "atoms": 2, "substrate": "Rh(111)", "series": ["Re clusters on Rh(111), by the number of atoms", "Clusters of 2 atoms on Rh(111), by the metal", "Clusters of 2 Re atoms, by the substrate"], "slab": "The slab was cut from the bulk crystal, and its lowest 32 atoms are held. Its cell has 64 atoms.", "method": "Plane-wave PAW DFT, with a dipole correction, a 3×3 k-mesh and 0.15 eV of Gaussian smearing, from which the energies are extrapolated to none. PBEsol (cutoff 420 eV) chose the structures. r²SCAN+rVV10 (450 eV) and RPBE (420 eV) relaxed those again wherever they give a value, with no wider search. Each of these has its own lattice constant. In the DFT code each final energy had a search for lower electronic states with collinear spins, which doesn't try every magnetic order. There is no spin–orbit, zero-point or thermal term, and no vibrations were calculated. The free atom is in each method's lowest state, which needn't be the real atom's.", "search": "The learned potentials PET-MAD-S v1.6.0 and PET-OMat-S v1.0.0 (with D3) relaxed 200 random, grown and altered starts, and any that split or came within 4.3 Å of its periodic image was dropped. PBEsol at 420 eV on a 2×2 k-mesh shifted off Γ began to relax 4 of their low structures, and went on with 1, of which 1 had the full settings. A potential also chose some of the relaxations' steps, but every structure here ends on DFT's own forces (at most 0.06 eV/Å, or 0.08 in the other relaxed methods).", "definitions": "A cluster is heaped if an atom sits on top of others, or stands over 1.2 Å above one and clearly further from the slab, so an upright one counts. Any other is called flat, and can be tilted, puckered or even three-dimensional. Either may be a saddle. One under which a bond of the slab has parted counts apart, as reacted. Reactions, alloying and defects weren't searched for. But for their difference, the energies are of the lower of flat and heaped, and a positive binding is a gain.", "known_errors": "This method missed our own marks against measurements. In r²SCAN+rVV10, dimers' binding on metals had a median error of 47% (0.09 eV; always guessing the measured median gives 34%), too strong in 6 of 14, with the right sign in 10 of 11 changes over 0.1 eV. Lone atoms' binding, nearly all on metals, had a median error of 26% (0.53 eV; always guessing the measured median gives 15%), too strong in 21 of 26, with the right sign in 48 of 62 changes over 0.1 eV. Whether the flat cluster of six is the lower gave the observed wetting in 50 of 59 pairs, and wrongly said 'wets' in 9 and 'does not wet' in 0, while guessing that metals alone are wetted gets 50. No nitride, silica or passivated face was among these. A search of twice the effort from another seed, on 25 random pairs of this sort, ended over 0.1 eV lower for 8 of 129 structures and as much higher for 1 (by at most 1.2 eV, or 11% of that one's binding against free atoms). It found 6 forms that the first hadn't, and missed 3. With a denser mesh (and a metal one layer thicker) or a wider sheet, the binding per atom of 12 clusters of four against free atoms moved by at most 0.09 eV (2%). Heaped less flat moved by at most 0.11 eV (10% of its mean size), but for one case whose new search missed the lowest heap, by 2.0 eV.", "doubts": ["Some of these results are doubtful; see the notes after them."], "energies_eV": {"binding per atom, against lone adatoms": {"PBEsol": 0.43, "r²SCAN+rVV10": 0.45, "RPBE": 0.39}, "binding of the last atom, against a lone adatom": {"PBEsol": 0.87, "r²SCAN+rVV10": 0.91, "RPBE": 0.78}, "energy per atom over the bulk metal": {"PBEsol": 2.26, "r²SCAN+rVV10": 2.31, "RPBE": 2.06}, "binding per atom, against free atoms": {"PBEsol": 6.52, "r²SCAN+rVV10": 5.65, "RPBE": 4.99}}, "agreement_on_the_sign": {"binding per atom, against lone adatoms": "all 3 methods agree"}, "forms_not_found": {"heaped": "The potentials' search gave no heaped structure, so DFT tried none."}, "structures_in_PBEsol": {"surface_cell_ang": [[10.69, 0.0], [5.35, 9.26]], "flat": {"shape": "a line", "raised_atoms": 0, "distances_between_neighbours_ang": [2.29], "each_atom's_nearest_in_the_slab_ang": ["Rh 2.32, Rh 2.45, Rh 2.58", "Rh 2.32, Rh 2.45, Rh 2.58"], "heights_over_the_clean_slab's_highest_atom_but_H_ang": [1.88, 1.88], "largest_move_of_a_slab_atom_but_H_ang": 0.17, "bader_charge_e": 0.57, "atoms'_Hirshfeld_moments_muB": [0.0, 0.0], "moment_of_the_cell_muB": 0.0, "work_function_eV": 4.51, "binding_within_the_cluster_lifted_off_and_frozen_eV": 3.75, "binding_of_that_frozen_cluster_to_the_slab_eV": 9.29, "distance_to_its_periodic_image_ang": 8.4, "atoms_from_its_middle_ang": ["Re -0.57 0.99 0.00", "Re 0.57 -0.99 0.00"], "nearest_slab_atoms_ang": ["Rh 1.95 -0.42 -1.77", "Rh 0.61 1.90 -1.77", "Rh -0.93 -0.54 -1.88", "Rh -2.21 1.86 -1.79", "Rh 0.51 -2.84 -1.79"]}}, "lone_adatom": {"binding_against_the_free_atom_eV": {"PBEsol": 6.09, "r²SCAN+rVV10": 5.2, "RPBE": 4.6}, "in_PBEsol": {"each_atom's_nearest_in_the_slab_ang": ["Rh 2.28, Rh 2.28, Rh 2.28"], "heights_over_the_clean_slab's_highest_atom_but_H_ang": [1.62], "largest_move_of_a_slab_atom_but_H_ang": 0.19, "bader_charge_e": 0.41, "atoms'_Hirshfeld_moments_muB": [0.0], "moment_of_the_cell_muB": 0.0, "work_function_eV": 4.69}}, "free_atom's_unpaired_electrons": {"PBEsol": 5.0, "r²SCAN+rVV10": 5.0, "RPBE": 5.0}, "bulk_metal_cohesive_energy_eV": {"PBEsol": 8.79, "r²SCAN+rVV10": 7.96, "RPBE": 7.04}, "clean_slab_in_PBEsol": {"work_function_eV": 5.29}, "notes_on_the_results": {"doubts": ["The clean slab is magnetic in r²SCAN+rVV10, which may be an artefact, and the energies there include whatever of that magnetism the metal quenches."]}, "run_times": ["search for a cluster's structures on the learned potential PET-MAD-S v1.6.0, 2 runs (65 to 66 atoms): 203 to 285 s each on 8 vCPUs (AMD EPYC).", "search for a cluster's structures on the learned potential PET-OMat-S v1.0.0, 2 runs (65 to 66 atoms): 72 to 206 s each on 8 vCPUs (AMD EPYC).", "PBEsol points of a first look at a cluster (first steps chosen on PET-MAD-S v1.6.0, corrected to them), in the DFT code, 4 runs (65 to 66 atoms): 19 to 25 s each on one H100.", "PBEsol points of a first look at a cluster (first steps chosen on PET-OMat-S v1.0.0, corrected to them), in the DFT code, 4 runs (65 to 66 atoms): 17 to 35 s each on one H100.", "PBEsol points that relax a cluster, with the search for lower states (first steps chosen on PET-MAD-S v1.6.0, corrected to them), in the DFT code, 2 runs (65 to 66 atoms): 28 to 37 s each on one H100.", "r²SCAN+rVV10 points that relax a cluster, with the search for lower states (first steps chosen on PET-MAD-S v1.6.0, corrected to them), in the DFT code, 2 runs (65 to 66 atoms): 37 to 38 s each on one H100.", "RPBE points that relax a cluster, with the search for lower states (first steps chosen on PET-MAD-S v1.6.0, corrected to them), in the DFT code, 2 runs (65 to 66 atoms): 29 to 30 s each on one H100.", "PBEsol single points of a cluster lifted off its slab, with the search for lower states, in the DFT code (2 atoms): 11 s on one H100.", "r²SCAN+rVV10 relaxation of a bulk metal in the DFT code, 2 runs (1 to 2 atoms): 9 to 15 s each on 8 vCPUs (AMD EPYC).", "r²SCAN+rVV10 relaxation of a clean slab (64 atoms): 2,355 s on 16 vCPUs (Intel Xeon).", "PBEsol relaxation of a bulk metal in the DFT code, 2 runs (1 to 2 atoms): 8 to 9 s each on 8 vCPUs (AMD EPYC).", "PBEsol relaxation of a clean slab, 2 runs (64 atoms): 54 to 600 s each on 16 vCPUs (AMD EPYC, Intel Xeon).", "test of whether clusters break a slab's bonds, on the learned potential PET-MAD-S v1.6.0 (68 atoms): 132 s on 4 vCPUs (AMD EPYC).", "test of whether clusters break a slab's bonds, on the learned potential PET-OMat-S v1.0.0 (68 atoms): 76 s on 4 vCPUs (AMD EPYC).", "RPBE relaxation of a bulk metal in the DFT code, 2 runs (1 to 2 atoms): 8 s each on 8 vCPUs (AMD EPYC).", "RPBE relaxation of a clean slab, 2 runs (64 atoms): 99 to 563 s each on 16 vCPUs (Intel Xeon).", "PBEsol single point of a clean slab, with the search for lower states, in the DFT code (64 atoms): 215 s on 16 vCPUs (AMD EPYC).", "PBEsol states of a free atom in the DFT code (1 atoms): 11 s on 8 vCPUs (AMD EPYC).", "r²SCAN+rVV10 single point of a clean slab, with the search for lower states, in the DFT code (64 atoms): 660 s on 16 vCPUs (Intel Xeon).", "r²SCAN+rVV10 states of a free atom in the DFT code (1 atoms): 34 s on 8 vCPUs (AMD EPYC).", "RPBE single point of a clean slab, with the search for lower states, in the DFT code (64 atoms): 934 s on 16 vCPUs (Intel Xeon).", "RPBE states of a free atom in the DFT code (1 atoms): 10 s on 8 vCPUs (AMD EPYC)."]}